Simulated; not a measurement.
{"property": "local vibrational modes of a defect", "host": "wurtzite AlN", "formula": "AlN", "defect": "B on a site of Al paired with O on a site of N", "symbol": "B_Al–O_N", "charge": "0", "space_group_of_the_host": "P6_3mc", "series": ["Local modes of B on a site of Al paired with another defect, in wurtzite AlN", "Local modes of B_Al–O_N in wurtzite AlN, by charge", "Local modes of B_Al–O_N(0) across hosts"], "method": "Every value is calculated by DFT, and not measured, in the plane-wave PAW program VASP 6.6.1, and is in the meta-GGA r²SCAN unless it's under another method's name. The cell has 72 sites, on the lattice of r²SCAN in our DFT code, with one mean-value k-point, a cutoff of 500 eV and the PAW files Al, B_GW, N_GW_new and O_GW_new. Each run began with a rough one in PBEsol. The form and spin that it starts from were the lowest at this charge in HSE06, in a search of many sites, shapes and spins in our DFT code, on an earlier build, in which this charge is stable for some Fermi levels. That leaves out states whose carrier spreads into the host's bands. Such a search misses a lower form in about 4% of cases. r²SCAN relaxed that start, and moved each light atom (B#1 and O#2) by ±0.02 Å along three axes. The other force constants began as the perfect supercell's in r²SCAN, with guessed springs for new bonds. Those that a local mode needs were then calculated, by further moves along it, until at least 95% of it lay along calculated moves. That analysis is by our own code. To compare methods, the screened hybrid HSE06 and the GGAs PBEsol and RPBE were each set to relax the defect in that cell, and to move it there along the highest of those modes, up to three (only the highest of a degenerate set), allowing for a small change in their shape. All keep that one lattice. Each method's own would change its values. There is no dispersion term, spin–orbit coupling, temperature or zero-point expansion of the lattice.", "lab_check": "For modes of heavier atoms, r²SCAN passed a check against 45 measured lines in semiconductors, with none in an oxide. It found no mode for one. Its harmonic values of the rest were 2.0% off on average and 9% at worst, and its changes between defects in one host were 8% off, with the right sign in 269 of the 270 that were over 3%. HSE06 was about 2% off, and PBEsol and RPBE 3 to 4% too low. Over both H and heavier atoms, 45 isotope shifts were 4.6% off. Most of the measured lines were read in abstracts, reviews and tables, and no mode in a gap of the host's bands was among them.", "known_error": "In 95 defects in oxides, nitrides and other crystals with wide gaps, a cell of about twice this size changed local modes by 0.5% on average and 2.6% at most, but for one that relaxed otherwise. A 2×2×2 k-mesh changed those of about 120 defects by 0.2% on average and 3% at most. Harder PAW files at 950 eV changed 115 defects' modes by 0.5% on average and 7% at most. Moving every atom changed three defects' by at most 0.2%. A mode near a band's edge can count as local in one cell and not in another, and one can be missed if it's weakly localised, above all in a gap, or if it lies mostly on a displaced neighbour. Under 1,000 cm⁻¹ HSE06's values, which come from its forces, are now and then rough. ", "definitions": "A local mode here lies outside the perfect crystal's phonon bands (over 1% above their top, or in a gap and 2.5% clear of them), and has at least 30% of its kinetic energy on the light atoms and their neighbours. The defect's other atoms may have modes of their own, which are given apart, and only where they were calculated and lie over 2% above the bands. The point group is that of the atoms within about 3 Å of the defect, to 0.05 Å. Modes that it makes degenerate are given as one, at their mean, since the cell's shape and its k-points can split them, and can lower the point group too. Wavenumbers are harmonic unless they're called anharmonic, and are for each element's commonest isotope. Whether a mode shows in infrared absorption or Raman scattering isn't calculated. A light atom's force constants and own wavenumbers are with every other atom held, along its three principal axes, and aren't lines of a spectrum. Its quartiles are those of the wavenumbers among which its kinetic energy along that axis is shared once all atoms move. Inside the host's bands these are rough, since they rest mostly on the perfect crystal's force constants, and are no sharp lines. A small v is a vacancy.", "structure_in_r²SCAN": {"shape": "One B lies 0.75 Å from a 4-fold site of Al, with 3 N at 1.60 Å. One O lies 0.31 Å from a 4-fold site of N, with 3 Al at 1.82 to 1.83 Å. Those two atoms are 2.95 Å apart.", "point_group": "Cs", "atoms_Å": {"B#1": "0.000 0.000 0.000", "O#2": "2.419 1.404 -0.942", "N#3": "0.585 -1.277 -0.773", "N#4": "-0.815 1.145 -0.774", "N#5": "0.536 0.308 1.481", "Al#6": "3.756 0.366 -0.268", "Al#7": "2.203 3.081 -0.258", "Al#8": "2.188 1.268 -2.753"}, "largest_force_left_eV/Å": 0.005}, "electrons_in_r²SCAN": {"net_spin_μB": 1, "moments_in_the_atoms'_spheres_μB": {"B#1": 0.29}, "least_gap_within_one_spin_at_the_k_point_eV": 2.19, "energies_of_other_net_spins_above_it_unrelaxed_eV": {"3 μB": 5.89}}, "top_of_the_host's_phonon_bands_in_r²SCAN": "898 cm⁻¹, from the force constants of a perfect cell of 160 sites. Those lack the long-range field of the longest longitudinal optical waves, which may lie higher, or in a gap. Without that field a gap among the optical bands can also close, and a mode in it then isn't listed.", "local_modes": [{"r²SCAN_wavenumber_cm⁻¹": 595, "degeneracy": 1, "lies": "in the gap between the host's phonon bands, from 577 to 623 cm⁻¹", "motion": "It's mostly a motion of other atoms, with under a tenth of its kinetic energy on B#1 and O#2.", "shares_of_its_kinetic_energy": {"N#4": 0.22, "N#5": 0.2, "N#3": 0.13, "B#1": 0.05}, "moves_for_a_longest_of_1": {"B#1": "0.24 0.00 0.50", "O#2": "-0.06 0.00 -0.18", "N#3": "-0.35 -0.65 0.20", "N#4": "-0.94 -0.19 0.28", "N#5": "0.78 0.43 -0.36", "Al#6": "0.04 -0.14 -0.01", "Al#7": "-0.07 0.12 0.01", "Al#8": "-0.12 -0.05 0.00"}, "changes_of_bonds_with_those_moves": {"B#1–N#3": 0.45, "B#1–N#4": 0.57, "B#1–N#5": -0.53, "O#2–Al#6": 0.22, "O#2–Al#7": 0.18, "O#2–Al#8": -0.16}, "isotopes_in_r²SCAN": [{"change": "¹⁰B in place of ¹¹B at B#1", "wavenumber_cm⁻¹": 596, "shift_cm⁻¹": 1.5}], "by_method_cm⁻¹": {"r²SCAN": 595, "HSE06": 594, "PBEsol": 583, "RPBE": 587}, "methods'_range_as_%_of_their_mean": 2.0}], "light_atoms_in_r²SCAN": [{"atom": "B#1", "neighbours_Å": {"N#3": 1.603, "N#4": 1.604, "N#5": 1.605}, "principal_axes": [{"axis": "-0.45 0.87 0.17", "force_constant_eV/Å²": 19.9, "own_wavenumber_cm⁻¹": 700, "quartiles_cm⁻¹": [530, 740, 870]}, {"axis": "-0.35 0.00 -0.94", "force_constant_eV/Å²": 19.7, "own_wavenumber_cm⁻¹": 698, "quartiles_cm⁻¹": [540, 740, 860]}, {"axis": "0.82 0.48 -0.31", "force_constant_eV/Å²": 13.4, "own_wavenumber_cm⁻¹": 576, "quartiles_cm⁻¹": [540, 560, 640]}]}, {"atom": "O#2", "neighbours_Å": {"Al#6": 1.822, "Al#7": 1.824, "Al#8": 1.831}, "principal_axes": [{"axis": "-0.51 0.86 -0.02", "force_constant_eV/Å²": 22.2, "own_wavenumber_cm⁻¹": 615, "quartiles_cm⁻¹": [560, 650, 680]}, {"axis": "-0.30 -0.19 -0.93", "force_constant_eV/Å²": 20.6, "own_wavenumber_cm⁻¹": 591, "quartiles_cm⁻¹": [550, 630, 650]}, {"axis": "0.81 0.47 -0.36", "force_constant_eV/Å²": 8.35, "own_wavenumber_cm⁻¹": 377, "quartiles_cm⁻¹": [290, 340, 430]}]}], "bonds_by_method_Å": {"mean from B#1 to N#3, N#4 and N#5": {"r²SCAN": 1.604, "HSE06": 1.595, "PBEsol": 1.583, "RPBE": 1.591}, "mean from O#2 to Al#6, Al#7 and Al#8": {"r²SCAN": 1.826, "HSE06": 1.825, "PBEsol": 1.829, "RPBE": 1.833}}, "host_crystal": {"primitive_cell_Å": ["3.1071 0.0000 0.0000", "-1.5536 2.6908 0.0000", "0.0000 0.0000 4.9789"], "supercell_matrices": {"72 sites": [[-3, -1, -1], [3, 1, -1], [0, -3, 1]]}}, "run_times": ["r²SCAN relaxation, force constants and local modes, in VASP, in the small cell (72 atoms): 6,085 s on 16 vCPUs (Intel Xeon).", "HSE06 relaxation and displacements, in VASP, in the small cell (72 atoms): 919 s on 32 vCPUs (AMD EPYC).", "PBEsol relaxation and displacements, in VASP, in the small cell (72 atoms): 369 s on 16 vCPUs (AMD EPYC).", "RPBE relaxation and displacements, in VASP, in the small cell (72 atoms): 271 s on 16 vCPUs (Intel Xeon).", "r²SCAN single point at another spin, in VASP, in the small cell (72 atoms): 103 s on 16 vCPUs (AMD EPYC)."]}